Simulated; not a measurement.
{"property": "how strain changes a point defect's energies", "host": "β-Ga2O3", "formula": "Ga2O3", "defect": "N on a site of O paired with Ti on a site of Ga", "symbol": "N_O–Ti_Ga", "method": "Plane-wave PAW DFT, in a supercell of 170 sites with one k-point away from Γ, Gaussian smearing of 0.01 eV and no symmetry, at 0 K and without vibrations, dispersion or spin–orbit coupling. Each charge starts from its own lowest site, structure and spin, which a search of many sites, rebonded shapes and random moves had found in r²SCAN and HSE06, without strain and with an older build. HSE06 relaxed the atoms to 0.005 eV/Å without strain, and to 0.01 at each strain of the series. DD-r²SCAN and r²SCAN each moved the atoms again, without strain. Each method has its own lattice and elastic constants, and its cutoff's middle is 510 eV in HSE06, 570 eV in DD-r²SCAN and 570 eV in r²SCAN. DD-r²SCAN is a dielectric-dependent global hybrid on r²SCAN, whose 26.5% of exact exchange is the inverse of r²SCAN's optical permittivity. G₀W₀ gives only the slope of the host's gap, on r²SCAN's orbitals and lattice and among 4×2×2 k-points, and warned that its gap or screening isn't converged. Each relaxed cell was searched for lower electronic states, with an open shell's net spin held. A strained one starts from the unstrained structure and magnetic order, so another form may come lower under strain. Dipoles come from the stress less the perfect supercell's, averaged over the defect's own symmetry. Charged formation energies have Kumagai and Oba's correction, with r²SCAN's static permittivity and its slope in the strain. Their dipoles take the band edge's own slope, in place of the program's estimated offset.", "known_error": "Against measurements, and as a share of their mean size, HSE06 missed the volumes of 12 dopants in Si, Ge, GaAs and diamond by 20% on average, the pressure shifts of 16 levels in Si, Ge, GaAs and InP by 19%, and the traceless dipoles of 6 defects in Si and diamond by 26%, with every clear sign right. Most of those levels' shifts are largely the band's own. No other host was checked, and so no oxide or nitride.", "definitions": "Strain and stress are positive in tension. The conventional cell's a lies along x and its b in the plane of x and y, and tensors are listed as xx, yy, zz, yz, xz and xy. The elastic dipole is minus the formation energy's slope in the strain, with the atoms' chemical potentials fixed. The relaxation volume is that energy's slope in the pressure, where 1 Å³ is 6.24 meV/GPa. It's the crystal's change of volume at a fixed number of sites. An atom's listed neighbours are only its nearest, and may leave out bonds that are over about a tenth longer. A charged defect's values depend on where its electrons go, and have the Fermi level tied to the valence band's top unless they name the conduction band. Where a strain splits either edge, dipoles and slopes take its mean, while the series takes the highest valence state and the lowest conduction one. Under biaxial strain the crystal is a film on the named plane with a free face, and under uniaxial stress a bar along the named direction with free sides, both by linear elasticity. The values hold only for the printed form and its copies under the host's symmetry. Any form on an unlike site or along an unlike bond wasn't strained, though it can lie close in energy and have slopes of the other sign.", "notes": ["At the charge +2: In the search this pair lay above its separated parts at every Fermi level, so it isn't bound, and would last only while they can't move.", "At the charge +1: In the search this pair lay above its separated parts at every Fermi level, so it isn't bound, and would last only while they can't move.", "By the search it can also take the charge +4 and +5, at which it wasn't strained.", "All the methods share a supercell and k-point that needn't have the host's symmetry. Where an unpaired electron has nearly equal orbitals to choose from, that can pick one or turn the dipole."], "host_crystal": {"space_group": "C2/m", "a_b_c_Å": {"HSE06": [12.279, 3.042, 5.808], "DD-r²SCAN": [12.163, 3.017, 5.77], "r²SCAN": [12.256, 3.04, 5.809]}, "β_in_HSE06_degrees": 103.8, "volume_per_atom_Å3": {"HSE06": 10.53, "DD-r²SCAN": 10.28, "r²SCAN": 10.51}, "bulk_modulus_GPa": {"HSE06": 181, "DD-r²SCAN": 197, "r²SCAN": 181}, "elastic_constants_in_HSE06_GPa": {"C11": 246, "C12": 127, "C13": 135, "C15": -19, "C22": 357, "C23": 81, "C25": 14, "C33": 358, "C35": 8, "C44": 52, "C46": 18, "C55": 76, "C66": 99}, "band_gap_eV": {"HSE06": 4.19, "DD-r²SCAN": 5.74, "r²SCAN": 3.02}, "gap_under_pressure_meV_per_GPa": {"HSE06": 46.3, "DD-r²SCAN": 44.7, "r²SCAN": 45.0, "G₀W₀": 53.8}, "dipole_to_add_per_unit_charge_for_the_conduction_band_in_HSE06_eV": [8.4, 7.8, 9.0, 0.0, -0.6, 0.0]}, "states": [{"charge": 2, "net_spin_μB": 0, "structure_in_HSE06": {"point_group_within_0.1_Å": "m", "in_words": "One N has 1 O at 1.50 Å, 2 Ga at 1.98 Å and 1 Ti at 2.11 Å, and lies 0.62 Å from a site of O, which in the perfect crystal has 3 neighbours at a mean 1.87 Å. One Ti has 3 O at 1.85 to 1.92 Å, 2 O at 2.10 to 2.11 Å and 1 N at 2.11 Å, and lies on a site of Ga, which in the perfect crystal has 6 neighbours at a mean 2.00 Å. The host's other largest moves are O by 0.69 Å.", "nearest_atoms_Å": ["N -1.04 0.00 0.16", "Ti 1.04 0.00 -0.16", "O -1.37 0.00 1.62", "O 1.16 1.45 -1.30", "O 1.16 -1.45 -1.30", "O 2.85 0.00 0.49", "Ga -1.99 1.53 -0.66", "Ga -1.98 -1.53 -0.67", "O 0.85 -1.53 1.27", "O 0.85 1.53 1.28"]}, "Bader_charges_and_volumes_in_HSE06": "N -0.91 e and 11.0 Å³; Ti +2.40 e and 6.9 Å³; the perfect host's Ga +2.01 e and 7.7 Å³; the perfect host's O -1.34 e and 12.4 Å³", "elastic_dipole_eV": {"HSE06": [10.7, 7.5, -4.6, 0.0, 0.4, 0.0], "DD-r²SCAN": [12.0, 8.4, -4.5, 0.0, 0.7, 0.0], "r²SCAN": [10.5, 7.7, -4.0, 0.0, 0.3, 0.0]}, "relaxation_volume_Å3": {"HSE06": 5.0, "DD-r²SCAN": 5.3, "r²SCAN": 5.1}, "relaxation_volume_with_the_Fermi_level_at_the_conduction_band_Å3": {"HSE06": 19.8, "DD-r²SCAN": 19.6, "r²SCAN": 19.6}, "slopes_of_the_formation_energy": {"meV_per_%_of_biaxial_strain": {"(0 0 1)": {"HSE06": -211, "DD-r²SCAN": -233, "r²SCAN": -207}}, "meV_per_%_of_strain_under_uniaxial_stress": {"[1 0 0]": {"HSE06": -101, "DD-r²SCAN": -114, "r²SCAN": -97}}}}, {"charge": 1, "net_spin_μB": 1, "structure_in_HSE06": {"point_group_within_0.04_Å": "m", "in_words": "One N has 2 Ga at 1.89 to 1.90 Å and 1 Ti at 2.01 Å, and lies on a site of O, which in the perfect crystal has 3 neighbours at a mean 1.87 Å. One Ti has 5 O at 1.86 to 2.12 Å and 1 N at 2.01 Å, and lies on a site of Ga, which in the perfect crystal has 6 neighbours at a mean 2.00 Å. The largest moments, in μB, are 0.75 on N.", "nearest_atoms_Å": ["N -1.00 0.00 -0.10", "Ti 1.00 0.00 0.10", "O 1.23 1.48 -1.01", "O 1.23 -1.48 -1.01", "Ga -2.03 -1.55 -0.44", "Ga -2.03 1.55 -0.44", "O 2.83 0.00 0.82", "O 0.77 -1.50 1.57", "O 0.76 1.51 1.57"]}, "Bader_charges_and_volumes_in_HSE06": "N -1.17 e and 13.0 Å³; Ti +2.42 e and 6.8 Å³", "elastic_dipole_eV": {"HSE06": [4.6, 4.8, 1.7, 0.0, 0.6, 0.0], "DD-r²SCAN": [5.3, 5.6, 2.3, 0.0, 0.8, 0.0], "r²SCAN": [4.5, 5.0, 1.6, 0.0, 0.6, 0.0]}, "relaxation_volume_Å3": {"HSE06": 3.4, "DD-r²SCAN": 3.7, "r²SCAN": 3.5}, "relaxation_volume_with_the_Fermi_level_at_the_conduction_band_Å3": {"HSE06": 10.8, "DD-r²SCAN": 10.9, "r²SCAN": 10.7}, "slopes_of_the_formation_energy": {"meV_per_%_of_biaxial_strain": {"(0 0 1)": {"HSE06": -84, "DD-r²SCAN": -96, "r²SCAN": -86}}, "meV_per_%_of_strain_under_uniaxial_stress": {"[1 0 0]": {"HSE06": -28, "DD-r²SCAN": -32, "r²SCAN": -28}}}}, {"charge": 0, "net_spin_μB": 0, "structure_in_HSE06": {"point_group_within_0.1_Å": "m", "in_words": "One N has 1 Ti at 1.78 Å and 2 Ga at 1.85 Å, and lies on a site of O, which in the perfect crystal has 3 neighbours at a mean 1.87 Å. One Ti has 1 N at 1.78 Å, 2 O at 1.94 Å and 3 O at 2.11 to 2.19 Å, and lies on a site of Ga, which in the perfect crystal has 6 neighbours at a mean 2.00 Å.", "nearest_atoms_Å": ["N -0.88 0.00 -0.14", "Ti 0.88 0.00 0.13", "Ga -1.91 -1.52 -0.42", "Ga -1.91 1.52 -0.42", "O 1.35 1.52 -0.98", "O 1.35 -1.52 -0.98", "O 0.85 -1.52 1.60", "O 0.85 1.52 1.60", "O 2.93 0.00 0.89"]}, "Bader_charges_and_volumes_in_HSE06": "N -1.53 e and 13.4 Å³; Ti +2.33 e and 7.1 Å³", "elastic_dipole_eV": {"HSE06": [3.1, 2.9, 1.8, 0.0, 0.2, 0.0], "DD-r²SCAN": [3.6, 3.6, 2.4, 0.0, 0.3, 0.0], "r²SCAN": [3.4, 3.2, 2.1, 0.0, 0.2, 0.0]}, "relaxation_volume_Å3": {"HSE06": 2.4, "DD-r²SCAN": 2.7, "r²SCAN": 2.7}, "slopes_of_the_formation_energy": {"meV_per_%_of_biaxial_strain": {"(0 0 1)": {"HSE06": -49, "DD-r²SCAN": -58, "r²SCAN": -53}}, "meV_per_%_of_strain_under_uniaxial_stress": {"[1 0 0]": {"HSE06": -17, "DD-r²SCAN": -19, "r²SCAN": -18}}}}], "levels": [{"transition": "(+2/+1)", "above_the_valence_band_eV": {"HSE06": 1.4, "DD-r²SCAN": 1.77, "r²SCAN": 0.32}, "growth_of_its_distance_from_the_valence_band_meV_per_GPa": {"HSE06": -10, "DD-r²SCAN": -10, "r²SCAN": -11}, "growth_of_its_distance_from_the_conduction_band_meV_per_GPa": {"HSE06": 56, "DD-r²SCAN": 55, "r²SCAN": 56}}, {"transition": "(+1/0)", "above_the_valence_band_eV": {"HSE06": 1.76, "DD-r²SCAN": 2.56, "r²SCAN": 0.97}, "growth_of_its_distance_from_the_valence_band_meV_per_GPa": {"HSE06": -6, "DD-r²SCAN": -7, "r²SCAN": -5}, "growth_of_its_distance_from_the_conduction_band_meV_per_GPa": {"HSE06": 53, "DD-r²SCAN": 51, "r²SCAN": 50}}], "agreement_of_the_methods": "Each of the defect's volumes and slopes has 3 methods. Of the 15 that aren't close to zero, they agree on every sign, and their range is a median 9% of the largest size. They agree on the order of the charges' volumes.", "series_in_HSE06": {"hydrostatic_pressure": {"volume_change_%": [-1.5, 0.0, 1.5], "pressure_GPa": [2.8, 0.0, -2.63], "band_gap_eV": [4.316, 4.19, 4.065], "charge_+2": {"change_in_formation_energy_meV": [86, 0, -84], "the_same_at_the_conduction_band_meV": [337, 0, -334], "mean_distance_from_N_to_its_1_nearest_O_Å": [1.496, 1.499, 1.501], "mean_distance_from_Ti_to_its_3_nearest_O_Å": [1.872, 1.875, 1.877]}, "charge_+1": {"change_in_formation_energy_meV": [58, 0, -57], "the_same_at_the_conduction_band_meV": [184, 0, -183], "mean_distance_from_N_to_its_2_nearest_Ga_Å": [1.888, 1.895, 1.901], "mean_distance_from_Ti_to_its_3_nearest_O_Å": [1.893, 1.896, 1.898]}, "charge_0": {"change_in_formation_energy_meV": [41, 0, -40], "mean_distance_from_N_to_its_1_nearest_Ti_Å": [1.777, 1.781, 1.785], "mean_distance_from_Ti_to_its_1_nearest_N_Å": [1.777, 1.781, 1.785]}, "(+2/+1)_above_the_valence_band_eV": [1.376, 1.403, 1.429], "(+1/0)_above_the_valence_band_eV": [1.742, 1.76, 1.777]}, "biaxial_strain_on_(0 0 1)": {"strain_%": [-2.0, -1.0, 0.0, 1.0, 2.0], "stress_GPa": [-7.17, -3.62, 0.0, 3.62, 7.17], "volume_change_per_unit_strain": 1.39, "band_gap_eV": [4.386, 4.293, 4.19, 4.038, 3.861], "rise_of_the_valence_top_beyond_its_mean_slope_meV": [-2, -1, 0, 41, 98], "charge_+2": {"change_in_formation_energy_meV": [436, 213, 0, -126, -217], "the_same_at_the_conduction_band_meV": [828, 419, 0, -430, -876], "mean_distance_from_N_to_its_1_nearest_O_Å": [1.496, 1.497, 1.499, 1.501, 1.501], "mean_distance_from_Ti_to_its_3_nearest_O_Å": [1.872, 1.873, 1.875, 1.876, 1.877]}, "charge_+1": {"change_in_formation_energy_meV": [164, 83, 0, -43, -69], "the_same_at_the_conduction_band_meV": [360, 186, 0, -195, -398], "mean_distance_from_N_to_its_2_nearest_Ga_Å": [1.88, 1.886, 1.895, 1.903, 1.913], "mean_distance_from_Ti_to_its_3_nearest_O_Å": [1.894, 1.895, 1.896, 1.898, 1.901]}, "charge_0": {"change_in_formation_energy_meV": [97, 49, 0, -50, -99], "mean_distance_from_N_to_its_1_nearest_Ti_Å": [1.768, 1.775, 1.781, 1.787, 1.792], "mean_distance_from_Ti_to_its_1_nearest_N_Å": [1.768, 1.775, 1.781, 1.787, 1.792]}, "(+2/+1)_above_the_valence_band_eV": [1.131, 1.273, 1.403, 1.486, 1.551], "(+1/0)_above_the_valence_band_eV": [1.693, 1.726, 1.76, 1.753, 1.73]}, "uniaxial_stress_along_[1 0 0]": {"strain_%": [-1.0, 0.0, 1.0], "stress_GPa": [-1.6, 0.0, 1.59], "volume_change_per_unit_strain": 0.39, "band_gap_eV": [4.221, 4.19, 4.157], "charge_+2": {"change_in_formation_energy_meV": [102, 0, -96], "the_same_at_the_conduction_band_meV": [164, 0, -162], "mean_distance_from_N_to_its_1_nearest_O_Å": [1.499, 1.499, 1.499], "mean_distance_from_Ti_to_its_3_nearest_O_Å": [1.873, 1.875, 1.876]}, "charge_+1": {"change_in_formation_energy_meV": [28, 0, -25], "the_same_at_the_conduction_band_meV": [59, 0, -58], "mean_distance_from_N_to_its_2_nearest_Ga_Å": [1.893, 1.895, 1.896], "mean_distance_from_Ti_to_its_3_nearest_O_Å": [1.893, 1.896, 1.898]}, "charge_0": {"change_in_formation_energy_meV": [18, 0, -17], "mean_distance_from_N_to_its_1_nearest_Ti_Å": [1.778, 1.781, 1.784], "mean_distance_from_Ti_to_its_1_nearest_N_Å": [1.778, 1.781, 1.784]}, "(+2/+1)_above_the_valence_band_eV": [1.329, 1.403, 1.474], "(+1/0)_above_the_valence_band_eV": [1.75, 1.76, 1.768]}}, "run_times": ["HSE06 relaxation and search for lower states of the perfect supercell, in the DFT code (170 atoms): 29 s on one H200.", "HSE06 relaxation and search for lower states, in the DFT code, 3 runs (170 atoms): 31 to 54 s each on one H100.", "HSE06 relaxations and searches for lower states under strain of the perfect supercell, in the DFT code, 2 runs (170 atoms): 53 to 57 s each on one H200.", "HSE06 relaxations and searches for lower states under strain of the perfect supercell, in the DFT code (170 atoms): 91 s on one H100.", "HSE06 relaxations and searches for lower states under strain, in the DFT code, 3 runs (170 atoms): 199 to 223 s each on one H100.", "DD-r²SCAN relaxation and search for lower states of the perfect supercell, in the DFT code (170 atoms): 42 s on one H200.", "DD-r²SCAN relaxation and search for lower states, in the DFT code, 3 runs (170 atoms): 45 to 47 s each on one H100.", "r²SCAN relaxation and search for lower states of the perfect supercell, in the DFT code (170 atoms): 139 s on 8 vCPUs (AMD EPYC).", "r²SCAN relaxation and search for lower states, in the DFT code, 3 runs (170 atoms): 265 to 1,017 s each on 8 vCPUs (AMD EPYC, Intel Xeon)."]}